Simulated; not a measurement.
{"reaction": "Rh(EtCp)(cod) + CH3 → Rh(cyclo[C(CH2CH2)CHCHCHCH])(cod) + CH4", "what": "Abstraction in the gas: CH3 takes H from C.", "abbreviations": {"EtCp": "ethylcyclopentadienyl, C7H9", "cod": "1,5-cyclooctadiene, C8H12"}, "about": "One reaction of two uncharged molecules in the gas. The first is a precursor for atomic layer or chemical vapour deposition, a fragment of one or the product of its earlier exchanges, and the other a co-reactant, etchant, by-product or radical that it may meet. Such reactions run where doses overlap, and are only analogues of those on a surface. The reaction was listed by rule, so the same pair may react faster in another way, and its molecules may never have been made. Each is taken as a monomer, though some, such as BH3 and many of Al's, dimerise. Formulas show which atoms are joined, and no multiple bonds.", "method": {"program": "PySCF 2.15.1, in Gaussian basis sets with density fitting. Elements beyond Kr have scalar-relativistic core potentials, and lighter ones no relativity.", "search": "The learned potential OrbMol-v2 searched each molecule's shapes, conformers and spins. It sought the path from random guesses with the bonds half made, and by drawing the free molecules together, and followed each saddle down on both sides. Isomers of one complex are taken to interconvert freely.", "structures": "The lowest few forms of each molecule and the lowest path's saddles were relaxed in ωB97X-D3(BJ), in def2-TZVP with def2-SVP on C and H. So were that path's intermediates, and the reactants' complex and the deepest one where the potential binds them by over 34 kJ/mol, in one whole spin. That functional also gave the harmonic vibrations (by finite differences), the dipoles, the Mayer bond orders and the Hirshfeld charges, whose free atoms are spherical, spin-restricted Hartree–Fock ones.", "energies": "Single points on those structures in def2-TZVPD, with no counterpoise correction. ωB97M-V is the main method, and each molecule has the spin that is lowest in it. Open shells are unrestricted, and so is a singlet saddle, pair's complex or molecule with a partly filled d shell, where ωB97X-D3(BJ) finds that lower. Those states were tested for stability only in that functional, from which the others start. The d⁰ molecules of Cr, Ru and Os were tested too, unless a doubt says otherwise, but are taken as open shells only where all four functionals prefer that by 8 kJ/mol or more, since exact exchange favours it. Other singlet molecules are restricted and untested. r²SCAN has no exact exchange, and usually puts barriers too low. Spin–orbit coupling is left out, but for the levels of free O, OH and halogen atoms, which are from separate first-order PBE0 runs in our DFT code.", "thermal_terms": "Ideal gases at 1 bar, of rigid rotors with unscaled harmonic vibrations, each in one conformer. The entropy of modes under about 100 cm⁻¹ is damped by Grimme's formula. All the methods share these terms.", "rates": "Transition-state theory from the free reactants over each saddle, with Eckart's tunnelling. That is in series with their meeting, as hard spheres 5 Å across, and with the products' parting, by detailed balance with such a meeting (or for a single product, with its falling apart at kT/h). They're forward rates, in the limit of high pressure, with any complex in a steady state. An error of 10 kJ/mol changes one eightfold at 300 °C. The shared entropies' error can be tenfold too, and isn't in the spread."}, "known_errors": ["Against measurements on small molecules, ωB97M-V missed three of our five marks. Its reaction enthalpies are off by 7 kJ/mol on average (8%) in 27 cases with no transition metal, which passed, and by 20 (24%) in 14 with one, which missed. Its 16 rates of abstraction are off threefold on average, which passed. Its 12 other rates are off twentyfold, and their changes between like cases by 106%, which missed. The worst are its only two of transition metals: Ti(NMe2)4 with NH3 is ten million times too slow, for no known reason, and Fe(CO)4 with H2, which changes spin, 20,000 times too fast. Its 20 activation energies are off by 7 kJ/mol (42%), which missed. In that order CCSD(T), which lacks that Ti case, is off by 6%, 16%, elevenfold, eightfold and 21%. Four more cases have no calculated rate. Nearly all the rates are of silanes and germanes, and none is of Mo, W, Ru, Rh or Ir, nor of an exchange between centres, a silylation, an addition to an oxo or a transfer of O.", "In 47 random cases with a rate, most of them small, a separate search from other random starts gave one over ten times higher in 1 (2%), by 300,000 times, and over ten times lower in 2.", "DFT refines only the potential's lowest saddle for a stage, unless that fails. "], "molecules": {"Rh(EtCp)(cod)": {"spin": "singlet", "reacting_bonds": ["C–H 1.10 Å, order 0.97"], "charges_e": ["Rh +0.35", "C -0.12"], "dipole_D": 0.41, "symmetry_number": 1}, "CH3": {"spin": "doublet", "dipole_D": 0.0, "symmetry_number": 6}, "Rh(cyclo[C(CH2CH2)CHCHCHCH])(cod)": {"spin": "doublet", "charges_e": ["Rh +0.35"], "dipole_D": 0.31, "symmetry_number": 1}, "CH4": {"spin": "singlet", "reacting_bonds": ["C–H 1.10 Å, order 1.00"], "dipole_D": 0.0, "symmetry_number": 12}}, "reaction_enthalpy_at_298_K_kJ_mol": {"ωB97M-V": -15.3, "PW6B95-D3(BJ)": -18.2, "PBE0-D3(BJ)": -17.4, "r²SCAN-D4": -17.4, "range": "2.9 kJ/mol, 17% of their mean size", "signs": "agree"}, "of_which_zero_point_kJ_mol": -0.3, "reaction_entropy_at_298_K_J_mol_K": 3.1, "ωB97M-V_reaction_free_energy_at_1_bar_kJ_mol": {"100 °C": -16.4, "200 °C": -16.7, "300 °C": -17.0, "400 °C": -17.3}, "paths": [{"whole_spin": "doublet", "tries": 224, "path": "The lowest found. A lower one may exist.", "stages": [{"saddle_between": "the reactants' complex and the products' complex, by descents on the potential, whose saddle is like this one", "imaginary_mode_cm-1": "1845i", "enthalpy_over_the_free_reactants_at_298_K_kJ_mol": {"ωB97M-V": 53.5, "PW6B95-D3(BJ)": 43.8, "PBE0-D3(BJ)": 39.4, "r²SCAN-D4": 40.4, "range": "14.1 kJ/mol, 32% of their mean size", "signs": "agree"}, "of_which_zero_point_kJ_mol": -3.0, "entropy_at_298_K_J_mol_K": -144.5, "parting": ["C–H 1.32 Å, order 0.53"], "forming": ["C–H 1.37 Å, order 0.54"], "charge_on_the_first_reactants_atoms_e": 0.03, "spin_on_them": 0.51, "structure_Å": "Rh 0.00 0.00 0.00; C -2.19 1.28 2.64; H -2.75 1.94 3.32; H -2.16 1.68 1.62; H -2.99 0.23 2.52; C -0.84 0.87 3.17; H -0.95 0.39 4.16; H -0.23 1.77 3.35; C -0.05 -0.06 2.28; C -0.43 -1.33 1.79; H -1.39 -1.82 1.96; C 0.67 -1.89 1.04; H 0.67 -2.86 0.55; C 1.74 -0.97 1.07; H 2.72 -1.10 0.61; C 1.28 0.19 1.77; H 1.87 1.09 1.98; C -0.63 -0.71 -1.88; H -0.39 -1.78 -1.95; C -1.75 -0.37 -1.09; H -2.30 -1.19 -0.63; C -2.58 0.90 -1.28; H -3.26 0.97 -0.42; H -3.23 0.81 -2.17; C -1.70 2.16 -1.35; H -2.25 3.01 -0.93; H -1.48 2.43 -2.39; C -0.39 1.98 -0.57; H -0.28 2.63 0.30; C 0.81 1.52 -1.17; H 1.74 1.87 -0.72; C 0.95 1.11 -2.63; H 1.93 0.62 -2.74; H 0.98 2.00 -3.29; C -0.15 0.13 -3.06; H -1.01 0.67 -3.50; H 0.23 -0.52 -3.86; C -3.89 -0.80 2.40; H -3.78 -1.16 1.37; H -4.87 -0.34 2.60; H -3.60 -1.53 3.16"}], "lowest_complexes_found": [{"what": "the reactants' complex", "enthalpy_over_the_free_reactants_at_298_K_kJ_mol": {"ωB97M-V": -3.3, "PW6B95-D3(BJ)": -3.8, "PBE0-D3(BJ)": -4.1, "r²SCAN-D4": -2.6, "range": "1.5 kJ/mol, of values near zero", "signs": "agree"}, "entropy_at_298_K_J_mol_K": -95.8, "parting": ["C–H 1.10 Å, order 0.96"], "forming": ["C–H 4.70 Å, order 0.00"], "charge_on_the_first_reactants_atoms_e": -0.02, "spin_on_them": 0.04}]}], "rates": {"°C": [100, 200, 300, 400], "log10_rate_constant_cm3_per_molecule_and_s": {"ωB97M-V": [-20.3, -19.1, -18.2, -17.5], "PW6B95-D3(BJ)": [-19.0, -18.1, -17.3, -16.7], "PBE0-D3(BJ)": [-18.4, -17.6, -16.9, -16.4], "r²SCAN-D4": [-18.6, -17.7, -17.0, -16.5], "range": [1.9, 1.5, 1.3, 1.1]}, "ωB97M-V_log10_chance_per_collision": [-11.1, -9.9, -9.0, -8.4], "ωB97M-V_limited_at_300_°C_by": "a saddle", "ωB97M-V_tunnelling_factor_at_the_highest_saddle": [15.0, 4.6, 2.7, 2.1]}, "run_times": ["search over shapes, conformers and spins, with the learned potential OrbMol-v2, 2 runs (36 to 37 atoms): 261 to 287 s each on 16 vCPUs (AMD EPYC).", "ωB97X-D3(BJ) relaxations and vibrations, and single points in four functionals, in PySCF, 2 runs (36 to 37 atoms): 8,662 to 12,007 s each on 16 vCPUs (Intel Xeon).", "search over shapes, conformers and spins, with the learned potential OrbMol-v2, 2 runs (4 to 5 atoms): 9 to 13 s each on 4 vCPUs (AMD EPYC, Intel Xeon).", "ωB97X-D3(BJ) relaxations and vibrations, and single points in four functionals, in PySCF, 2 runs (4 to 5 atoms): 15 to 17 s each on 4 vCPUs (AMD EPYC).", "search for a reaction's path, with the learned potential OrbMol-v2, 2 runs (41 atoms): 1,952 to 2,370 s each on 16 vCPUs (AMD EPYC).", "ωB97X-D3(BJ) saddle search and vibrations, and single points in four functionals, in PySCF (41 atoms): 18,860 s on 16 vCPUs (AMD EPYC).", "ωB97X-D3(BJ) relaxation of a complex, its vibrations, and single points in four functionals, in PySCF (41 atoms): 11,672 s on 16 vCPUs (AMD EPYC)."]}